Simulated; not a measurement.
{"formula": "La2Pd2Ge", "space_group": "Immm", "property": "orbital make-up of the electronic states", "method": {"name": "r²SCAN, with Löwdin's projections of the states", "program": "our DFT code", "known_error": "In our tests on 61 crystals, our DFT code and VASP agreed within 0.05 eV on a centre and 1 point on a share nine times in ten, but another choice of orbitals often changes a share by 10 to 60% of itself, and typically moves a centre by 0.1 eV, or by 0.3 for an early metal's d and 0.7 for a metal's p."}, "notes": ["Our DFT code projects the states on free atoms' orbitals, made orthogonal by Löwdin's method, and our own script averages over energy, so counts and shares are approximate.", "A shell's centre is the mean energy of the middle 80% of its filled states, over all its element's atoms, and its marks are the means around their 10% and 90% points. Its count includes its share of the bonds, so a formally empty shell has one too.", "Energies are from the Fermi level, and states are counted down to −12 eV, or −17 for La 5d, Ge 4s and Ge 4p. A shell may have gaps between its marks, so its centre is a mean and needn't be a level. Weight in a distant band can pull a mark far out, and the centre too.", "Densities of states are of both spins, and are converged to about 5%, except beside narrow peaks and in dips. Those at the Fermi level are averaged over about 0.1 eV, so beside a steep edge they take in its tail.", "The rest of the states lies in shells that aren't named, such as most elements' outer s, or in no orbital, as between the atoms. Most metals' empty p shells aren't projected on, so their neighbours' counts and shares take in part of that weight.", "The d shell of La is wide enough to take in part of the neighbours' states, so its weight in the filled states and at the Fermi level can be too high.", "The f shell of La is empty in the free atom, so its count is mixed in from other states, and its weight in the filled states and at the Fermi level depends much on the projection."], "values": {"filled_shells": {"La 5d": {"electrons_per_atom": 2.1, "centre_eV": -2.47, "lower_mark_eV": -5.5, "upper_mark_eV": -0.5}, "La 4f": {"electrons_per_atom": 0.2, "centre_eV": -2.03, "lower_mark_eV": -4.1, "upper_mark_eV": -0.4}, "Pd 4d": {"electrons_per_atom": 9.2, "centre_eV": -3.49, "lower_mark_eV": -4.4, "upper_mark_eV": -2.2}, "Ge 4s": {"electrons_per_atom": 1.4, "centre_eV": -8.47, "lower_mark_eV": -8.9, "upper_mark_eV": -4.2}, "Ge 4p": {"electrons_per_atom": 3.0, "centre_eV": -2.29, "lower_mark_eV": -4.6, "upper_mark_eV": -0.6}}, "states_at_the_fermi_level_per_eV_per_atom": 0.26, "mean_states_per_eV_per_atom_in_ranges_from_the_fermi_level": {"−1.5 to 0 eV": 0.6, "−0.3 to 0 eV": 0.33, "0 to 0.3 eV": 0.32, "0 to 1.5 eV": 0.85}, "shares_at_the_fermi_level_percent": {"La 5d": 49, "Pd 4d": 16, "Ge 4p": 15, "La 4f": 7, "Ge 4s": 2, "the rest": 10}, "states_at_the_fermi_level_per_eV_per_atom_of_its_element": {"La 5d": 0.32, "La 4f": 0.046, "Pd 4d": 0.1, "Ge 4s": 0.026, "Ge 4p": 0.2}}, "structure": {"cell": {"a": 4.64, "b": 5.752, "c": 8.519}, "sites": [["La", "4i", 0, 0, 0.2985], ["Pd", "4g", 0, 0.2617, 0], ["Ge", "2b", 0, 0.5, 0.5]], "relaxed_in": "r²SCAN", "starting_structure": "a guess, made by putting other elements into a known structure and scaling its cell"}, "ground_state": {"method": "r²SCAN", "program": "our DFT code", "energy_above_hull_meV_per_atom": 38, "magnetic_order": "none"}, "notes_on_the_results": {"notes": ["Within 1.5 eV of the Fermi level the density of states, per eV and atom and averaged over about 0.1 eV, is highest (1.21) at +1.25 eV. Within 1.5 eV of the Fermi level it is lowest (0.26) at +0.05 eV."]}, "run_times": {"this_property": ["Our DFT code, r²SCAN single point with density of states (5 atoms, 9×9×9 k-mesh, 16×16×16 k-mesh for the density of states): 15 s on 16 vCPUs (AMD EPYC)."]}}